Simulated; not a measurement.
{"material": "Fm-3m YSb(100) on I-42d SiO₂(001)", "family": "metals on semiconductors and insulators", "design": {"substrate": "SiO2 I-42d", "film": "YSb", "fit": 1}, "method": "One abrupt interface between two stoichiometric slabs in vacuum, at 0 K, with the film strained to the substrate. Indices are on the axes of each space group's standard setting. Each crystal was relaxed beforehand in r²SCAN+rVV10 in VASP. The learned potential PET-MAD ranked its faces and endings, and with D3 chose the arrangement, and but for magnetic metals and some other magnets set the film's thinning and inner displacements and each slab's far face, which DFT holds as they are. r²SCAN+rVV10 in our DFT code (PAW, 480 eV, dipole correction) relaxed up to 6 Å on each side of the interface, and the same atoms of each slab alone, for up to three pairs of endings. The values are those of the pair with the highest work of separation less the cost of its two cuts, which is the potential's less what the bare slabs gain in DFT. That pair's bare substrate is then looked up in a table, made once beforehand, of the slabs that this library's calculations relaxed for the same cut of that face. The lowest in the same cell and on the same k-mesh is taken, unless one on another mesh, or in a smaller cell that tiles this one, is clearly lower. Any with more paired anions is passed over. The table's slab is run as it stands, in this cell and on this k-mesh, and here it's 0.95 J/m² lower than the search's own. So the work of separation, the substrate's bare levels and the dipole are that slab's. The bare film is the search's own, and may not be its lowest. The film is then joined to that slab again, as it is wherever under 0.5 J/m² of work is left. On that build the new cell ends 0.14 J/m² above the first, so the first is reported, with none of its values from that build. The field that carries the joined cell's band edges to the interface is still fitted with the search's own slab. Band edges are those of the unstrained bulk crystals in HSE06, plus any spin–orbit shift, lined up by the atoms' potentials in each slab's middle, and followed to the interface along any field there.", "check_against_measurements": {"summary": "The barriers were compared with published measurements on 249 pairs, whatever face was measured and with a pair's two barriers related by its measured gap, and were 0.45 eV off for electrons and 0.53 for holes (root mean square), with the largest misses on wide gaps. Their differences between two substrates under one metal beat predicting none, though for electrons only narrowly without the gaps of over 5 eV, but those between two metals on one substrate didn't: they were 0.44 eV off against 0.38, though 70% of those measured at 0.2 eV or more had the right sign. The works were compared with those of 62 pairs, mostly from liquid drops on ceramics or glass and then raised by 28% (the median by which the solid metals' calculated surface energies exceed their liquids' measured surface tensions), and were 0.76 J/m² too high on average, most of all on nitrides, SiC and diamond, and their differences were worse than predicting none (1.04 against 0.54 J/m²). The dipole is unchecked. Where two metals' barriers were calculated to differ by 0.65 eV or more, the measured difference was typically a third of that, so a ranking of metals is the calculation's, and may not hold in real contacts. The 25 electron barriers that were calculated at 0.6 eV or less, with 1.5 eV or more for holes, were 0.5 eV too low on average. About a fifth of the library was added after this comparison: most of its magnets, ordered alloys and semimetals, every crystal of over 24 atoms, and those with Pr, Nd or a noble gas. Eleven electron barriers with those metals, seven of them Cr's, were then 0.77 eV off, or 0.43 without Cr on BN, which was 2.2 eV too low. Three more were stopped unfinished.", "properties": {"electron barrier": {"bar": "missed, with an error in a change of substrate of 0.63 eV, against a bar of 0.40 and 1.31 for predicting no change", "least_change_taken_as_resolved": "0.65 eV"}, "hole barrier": {"bar": "missed, with an error in a change of substrate of 0.80 eV, against a bar of 0.40 and 1.71 for predicting no change", "least_change_taken_as_resolved": "0.8 eV"}}, "failed": {"a barrier's change between two metals on one substrate": "an error of 0.44 eV, against a bar of 0.40 and 0.38 for predicting no change", "work of separation": "an error in a change of 1.04 J/m², against a bar of 0.45 and 0.54 for predicting no change"}}, "known_limit": "Against measurements of liquid metals on crystals with a gap, this method's works of separation did worse than predicting no change. They are those of ideal, clean faces, and can be many times the measured ones, above all on diamond, SiC and nitrides. Our DFT code often warns that a k-mesh, which is shifted off Γ, lacks the crystal's symmetry. For 107 bulk crystals with that warning, the HSE06 gaps were within 0.1 eV of VASP's. Its effect on the slabs is untested.", "warnings": ["Nothing tests how far the two crystals would react in time, or whether this interface could be grown. Other faces, endings or oxygen contents can give very different values."], "caution": "Some of these results are doubtful; see the notes after them.", "substrate": {"formula": "SiO2", "space_group": "I-42d", "lattice_lengths_A": [4.886, 4.886, 7.298], "face": "(001)", "cells_in_the_ending": 1, "outer_planes_before_relaxing": "O, Si at 0.9 Å, O₂ at 1.8 Å, Si at 2.7 Å (the cut goes through a plane of O₂, and leaves it partly filled, with O)", "on_the_relaxed_bare_face": "each element's outermost atom lies at a depth of 0.0 Å for O and 1.1 Å for Si", "hse06_gap_eV": 7.83, "r2scan_rvv10_gap_without_spin_orbit_coupling_eV": 6.53, "spin_orbit_coupling_included": false, "bare_ionisation_energy_eV": 9.82, "bare_electron_affinity_eV": 1.99}, "film": {"formula": "YSb", "space_group": "Fm-3m", "lattice_lengths_A": [6.192, 6.192, 6.192], "face": "(100)", "cells_in_the_ending": 1, "outer_planes_before_relaxing": "YSb, YSb at 3.1 Å", "on_the_relaxed_bare_face": "each element's outermost atom lies at a depth of 0.0 Å for Sb and 0.2 Å for Y", "note": "The lattice lengths are the unstrained crystal's, and the bare levels the strained film's.", "bare_work_function_eV": 4.08}, "fit": "5 cells of YSb(100) on 4 of SiO₂(001), with [031] along [100], in 95.5 Å² and 160 atoms; the film is strained by −0.2% and −0.2% in the plane and +0.3% along its normal", "values": {"electron_barrier_eV": 3.08, "hole_barrier_eV": 4.75, "work_of_separation_J_per_m2": 0.41, "shortest_distance_across_A": 2.02, "interface_dipole_eV": -0.98}, "standard_errors": {}, "definitions": {"electron_barrier_eV": "The substrate's conduction edge less the Fermi level.", "hole_barrier_eV": "The Fermi level less the substrate's valence edge.", "work_of_separation_J_per_m2": "The energy to part the interface into two relaxed slabs, with the film still strained.", "shortest_distance_across_A": "The shortest distance between an atom of the substrate and one of the film.", "interface_dipole_eV": "How far joining raises the film's levels against the substrate's, from where a common vacuum level puts them."}, "search": ["the learned potential PET-MAD, with D3's dispersion, relaxed 32 placings, and has a work of separation of 1.45 J/m² for this one, against its own bare slabs", "SiO₂ ends, before relaxing and in one cell of its face, in O, Si at 0.9 Å, O₂ at 1.8 Å, Si at 2.7 Å (the cut goes through a plane of O₂, and leaves it partly filled, with O)", "YSb ends, before relaxing and in one cell of its face, in YSb, YSb at 3.1 Å"], "other_endings": [], "bonding": "shortest distance across 2.02 Å (Y–O, the film's atom first); contacts within 1.17 times their covalent radii and 0.7 Å of both atoms' shortest: Y–O 4.2 per nm² at 2.02–2.70 Å, Sb–Si 3.1 per nm² at 2.57–2.87 Å, Y–Si 1.0 per nm² at 3.29 Å", "structure": {"cell_A": [[9.771, 0.0, 0.0], [0.0, 9.771, 0.0], [0.0, 0.0, 43.2]], "symbols": "O Si O O Si O O Si O O Si O O Si O O Si O O Si O O Si O O Si O O Si O O Si O O Si O O Si O O Si O O Si O O Si O O Si O O Si O O Si O O Si O O Si O O Si O O Si O O Si O O Si O O Si O O Si O O Si O O Si O O Si O O Si O O Si O O Si O O Si O O Si O O Si O O Si O O Si O O Si O O Si O Y Sb Y Sb Y Sb Y Sb Y Sb Y Sb Y Sb Y Sb Y Sb Y Sb Y Sb Y Sb Y Sb Y Sb Y Sb Y Sb Y Sb Y Sb Y Sb Y Sb", "substrate_atoms": 120, "positions_from_the_learned_potential_A": [[2.18, 3.16, 7.2], [2.69, 4.27, 8.09], [4.2, 4.53, 8.5], [1.79, 0.42, 8.95], [0.33, 0.2, 9.63], [4.63, 1.56, 10.24], [0.55, 4.0, 10.8], [0.06, 2.61, 11.44], [1.2, 1.95, 12.37], [3.63, 2.93, 12.3], [2.44, 2.44, 13.27], [1.92, 3.66, 14.18], [2.97, 1.22, 14.18], [2.44, 4.89, 15.09], [3.66, 4.36, 16.01], [1.22, 0.53, 16.01], [0.0, 0.0, 16.92], [4.36, 1.22, 17.83], [0.53, 3.66, 17.83], [0.0, 2.44, 18.74], [1.26, 1.8, 19.49], [3.69, 2.84, 19.73], [2.46, 2.12, 20.48], [1.97, 3.17, 21.59], [2.82, 0.72, 21.18], [2.36, 4.66, 22.03], [3.36, 4.43, 23.29], [0.8, 9.71, 22.89], [9.72, 8.77, 23.91], [0.71, 5.45, 24.83], [2.18, 8.05, 7.2], [2.69, 9.16, 8.09], [4.2, 9.41, 8.5], [1.79, 5.3, 8.95], [0.33, 5.08, 9.63], [4.63, 6.45, 10.24], [0.55, 8.88, 10.8], [0.06, 7.49, 11.44], [1.2, 6.84, 12.37], [3.63, 7.82, 12.3], [2.44, 7.33, 13.27], [1.92, 8.55, 14.18], [2.97, 6.11, 14.18], [2.44, 9.77, 15.09], [3.66, 9.24, 16.01], [1.22, 5.41, 16.01], [0.0, 4.89, 16.92], [4.36, 6.11, 17.83], [0.53, 8.55, 17.83], [0.0, 7.33, 18.74], [1.17, 6.92, 19.77], [3.62, 7.84, 19.6], [2.57, 7.1, 20.55], [2.48, 8.0, 21.91], [3.1, 5.62, 20.96], [2.34, 9.54, 22.38], [3.21, 0.23, 23.69], [0.94, 5.36, 22.29], [9.71, 5.72, 23.49], [9.4, 7.32, 23.33], [7.07, 3.16, 7.2], [7.57, 4.27, 8.09], [9.09, 4.53, 8.5], [6.67, 0.42, 8.95], [5.22, 0.2, 9.63], [9.51, 1.56, 10.24], [5.44, 4.0, 10.8], [4.94, 2.61, 11.44], [6.08, 1.95, 12.37], [8.51, 2.93, 12.3], [7.33, 2.44, 13.27], [6.8, 3.66, 14.18], [7.86, 1.22, 14.18], [7.33, 4.89, 15.09], [8.55, 4.36, 16.01], [6.11, 0.53, 16.01], [4.89, 0.0, 16.92], [9.24, 1.22, 17.83], [5.41, 3.66, 17.83], [4.89, 2.44, 18.74], [6.14, 1.94, 19.67], [8.62, 2.86, 19.81], [7.33, 2.4, 20.67], [6.79, 3.61, 21.6], [7.74, 1.2, 21.7], [7.13, 4.96, 22.4], [8.35, 4.82, 23.47], [5.79, 0.33, 23.3], [4.65, 9.51, 24.28], [5.63, 3.38, 24.55], [7.07, 8.05, 7.2], [7.57, 9.16, 8.09], [9.09, 9.41, 8.5], [6.67, 5.3, 8.95], [5.22, 5.08, 9.63], [9.51, 6.45, 10.24], [5.44, 8.88, 10.8], [4.94, 7.49, 11.44], [6.08, 6.84, 12.37], [8.51, 7.82, 12.3], [7.33, 7.33, 13.27], [6.8, 8.55, 14.18], [7.86, 6.11, 14.18], [7.33, 9.77, 15.09], [8.55, 9.24, 16.01], [6.11, 5.41, 16.01], [4.89, 4.89, 16.92], [9.24, 6.11, 17.83], [5.41, 8.55, 17.83], [4.89, 7.33, 18.74], [6.06, 6.93, 19.75], [8.53, 7.87, 19.63], [7.35, 7.36, 20.59], [7.06, 8.47, 21.73], [7.77, 6.0, 21.34], [7.22, 0.0, 22.63], [8.23, 9.52, 23.97], [5.76, 5.51, 23.11], [4.76, 4.61, 24.05], [4.61, 7.94, 24.54], [3.22, 4.59, 35.74], [4.2, 7.52, 36.0], [4.2, 7.52, 32.84], [3.22, 4.59, 32.75], [3.3, 4.61, 29.65], [4.15, 7.54, 29.74], [4.36, 7.42, 26.56], [3.36, 4.61, 26.53], [5.18, 0.68, 35.74], [6.16, 3.61, 36.0], [6.16, 3.61, 32.84], [5.18, 0.68, 32.75], [5.17, 0.65, 29.69], [6.17, 3.58, 29.76], [6.3, 3.62, 26.55], [5.11, 0.71, 26.62], [9.08, 2.63, 35.74], [0.29, 5.56, 36.0], [0.29, 5.56, 32.84], [9.09, 2.63, 32.75], [9.08, 2.62, 29.66], [0.34, 5.57, 29.85], [0.31, 5.52, 26.8], [9.13, 2.59, 26.59], [1.27, 8.49, 35.74], [2.25, 1.65, 36.0], [2.25, 1.65, 32.84], [1.27, 8.49, 32.75], [1.22, 8.51, 29.65], [2.26, 1.66, 29.72], [2.21, 1.73, 26.69], [1.19, 8.58, 26.27], [7.13, 6.54, 35.74], [8.11, 9.47, 36.0], [8.11, 9.47, 32.84], [7.13, 6.54, 32.75], [7.13, 6.53, 29.68], [8.09, 9.48, 29.71], [8.04, 9.52, 26.56], [7.22, 6.56, 26.65]], "relaxed_positions_A": [[2.18, 3.16, 7.2], [2.69, 4.27, 8.09], [4.2, 4.53, 8.5], [1.79, 0.42, 8.95], [0.33, 0.2, 9.63], [4.63, 1.56, 10.24], [0.55, 4.0, 10.8], [0.06, 2.61, 11.44], [1.2, 1.95, 12.37], [3.63, 2.93, 12.3], [2.44, 2.44, 13.27], [1.92, 3.66, 14.18], [2.97, 1.22, 14.18], [2.44, 4.89, 15.09], [3.66, 4.36, 16.01], [1.22, 0.53, 16.01], [0.0, 0.0, 16.92], [4.36, 1.22, 17.83], [0.53, 3.66, 17.83], [0.0, 2.44, 18.74], [1.26, 1.82, 19.5], [3.68, 2.84, 19.72], [2.47, 2.11, 20.5], [2.03, 3.14, 21.63], [2.82, 0.69, 21.15], [2.37, 4.66, 22.05], [3.35, 4.52, 23.32], [0.81, 9.69, 22.86], [9.73, 8.77, 23.9], [0.72, 5.48, 24.82], [2.18, 8.05, 7.2], [2.69, 9.16, 8.09], [4.2, 9.41, 8.5], [1.79, 5.3, 8.95], [0.33, 5.08, 9.63], [4.63, 6.45, 10.24], [0.55, 8.88, 10.8], [0.06, 7.49, 11.44], [1.2, 6.84, 12.37], [3.63, 7.82, 12.3], [2.44, 7.33, 13.27], [1.92, 8.55, 14.18], [2.97, 6.11, 14.18], [2.44, 9.77, 15.09], [3.66, 9.24, 16.01], [1.22, 5.41, 16.01], [0.0, 4.89, 16.92], [4.36, 6.11, 17.83], [0.53, 8.55, 17.83], [0.0, 7.33, 18.74], [1.17, 6.92, 19.76], [3.61, 7.84, 19.59], [2.57, 7.09, 20.55], [2.5, 7.98, 21.91], [3.09, 5.6, 20.93], [2.36, 9.52, 22.38], [3.23, 0.23, 23.66], [0.93, 5.33, 22.26], [9.72, 5.72, 23.47], [9.41, 7.32, 23.28], [7.07, 3.16, 7.2], [7.57, 4.27, 8.09], [9.09, 4.53, 8.5], [6.67, 0.42, 8.95], [5.22, 0.2, 9.63], [9.51, 1.56, 10.24], [5.44, 4.0, 10.8], [4.94, 2.61, 11.44], [6.08, 1.95, 12.37], [8.51, 2.93, 12.3], [7.33, 2.44, 13.27], [6.8, 3.66, 14.18], [7.86, 1.22, 14.18], [7.33, 4.89, 15.09], [8.55, 4.36, 16.01], [6.11, 0.53, 16.01], [4.89, 0.0, 16.92], [9.24, 1.22, 17.83], [5.41, 3.66, 17.83], [4.89, 2.44, 18.74], [6.14, 1.94, 19.65], [8.61, 2.87, 19.79], [7.33, 2.39, 20.66], [6.8, 3.59, 21.61], [7.75, 1.17, 21.66], [7.14, 4.96, 22.39], [8.35, 4.83, 23.45], [5.79, 0.34, 23.26], [4.67, 9.53, 24.28], [5.64, 3.41, 24.55], [7.07, 8.05, 7.2], [7.57, 9.16, 8.09], [9.09, 9.41, 8.5], [6.67, 5.3, 8.95], [5.22, 5.08, 9.63], [9.51, 6.45, 10.24], [5.44, 8.88, 10.8], [4.94, 7.49, 11.44], [6.08, 6.84, 12.37], [8.51, 7.82, 12.3], [7.33, 7.33, 13.27], [6.8, 8.55, 14.18], [7.86, 6.11, 14.18], [7.33, 9.77, 15.09], [8.55, 9.24, 16.01], [6.11, 5.41, 16.01], [4.89, 4.89, 16.92], [9.24, 6.11, 17.83], [5.41, 8.55, 17.83], [4.89, 7.33, 18.74], [6.06, 6.92, 19.73], [8.52, 7.87, 19.62], [7.36, 7.34, 20.59], [7.05, 8.45, 21.72], [7.77, 5.97, 21.31], [7.22, -0.01, 22.62], [8.24, 9.52, 23.93], [5.76, 5.52, 23.07], [4.77, 4.65, 24.06], [4.62, 7.96, 24.53], [3.23, 4.59, 35.79], [4.21, 7.52, 36.04], [4.21, 7.52, 32.88], [3.23, 4.59, 32.8], [3.29, 4.61, 29.71], [4.17, 7.54, 29.74], [4.32, 7.44, 26.55], [3.35, 4.6, 26.56], [5.18, 0.68, 35.79], [6.16, 3.61, 36.04], [6.16, 3.61, 32.88], [5.18, 0.68, 32.8], [5.17, 0.66, 29.74], [6.17, 3.58, 29.78], [6.3, 3.61, 26.57], [5.13, 0.72, 26.61], [9.09, 2.63, 35.79], [0.3, 5.56, 36.04], [0.3, 5.56, 32.88], [9.09, 2.63, 32.8], [9.08, 2.62, 29.7], [0.34, 5.57, 29.86], [0.32, 5.52, 26.8], [9.14, 2.58, 26.59], [1.27, 8.49, 35.79], [2.25, 1.65, 36.04], [2.25, 1.65, 32.88], [1.28, 8.49, 32.8], [1.24, 8.49, 29.73], [2.26, 1.65, 29.72], [2.21, 1.71, 26.69], [1.19, 8.58, 26.24], [7.14, 6.54, 35.79], [8.12, 9.47, 36.04], [8.12, 9.47, 32.88], [7.14, 6.54, 32.8], [7.13, 6.52, 29.7], [8.1, 9.46, 29.74], [8.05, 9.5, 26.63], [7.22, 6.55, 26.63]], "largest_force_eV_per_A": 0.073}, "notes_on_the_results": {"warnings": ["SiO₂'s bare levels, and so the dipole, are those of its partly filled plane, and may be far from a real surface's. So may the line-up, where the crystals hardly bond.", "YSb has few states at its Fermi level, which its faces, strain or doping can therefore move, and it's calculated without spin–orbit coupling.", "The joined cell has rearranged, moving an atom of O in SiO₂ by 2.4 Å, and another search could end elsewhere.", "Alone, the slab of SiO₂ has rearranged, moving an atom of O by 2.5 Å. Its bare levels are that slab's, and the work is measured against it.", "The comparison with measurements had each search's own bare slabs and joined cell, so it doesn't test a work that is found this way."]}, "run_times": ["structure search with the learned potential PET-MAD and D3 (160 atoms): 504 s on 16 vCPUs (AMD EPYC).", "r²SCAN+rVV10 potentials and edges of a bulk crystal in our DFT code (6 atoms): 6 s on 16 vCPUs (AMD EPYC).", "HSE06 band edges of a bulk crystal in our DFT code (6 atoms): 8 s on 16 vCPUs (AMD EPYC).", "r²SCAN+rVV10 relaxation of a slab in our DFT code, 3 runs (40 to 160 atoms): 40 to 211 s each on 16 vCPUs (AMD EPYC, Intel Xeon).", "r²SCAN+rVV10 single point of a slab in our DFT code (160 atoms): 384 s on 60 vCPUs (Intel Xeon).", "r²SCAN+rVV10 single point of a slab in our DFT code, 2 runs (40 to 120 atoms): 140 to 154 s each on 16 vCPUs (AMD EPYC, Intel Xeon).", "r²SCAN+rVV10 single point of the table's slab in our DFT code (120 atoms): 373 s on 16 vCPUs (Intel Xeon).", "r²SCAN+rVV10 single point of a slab in our DFT code, 3 runs (120 to 160 atoms): 158 to 724 s each on 32 vCPUs (AMD EPYC, Intel Xeon).", "r²SCAN+rVV10 single point of a slab in our DFT code (40 atoms): 83 s on 16 vCPUs (AMD EPYC).", "potentials and band edges of a bulk crystal in our DFT code, in r²SCAN+rVV10 (6 atoms): 9 s on 16 vCPUs (AMD EPYC).", "search of a film's placings with the learned potential PET-MAD and D3 (160 atoms): 114 s on 16 vCPUs (Intel Xeon).", "r²SCAN+rVV10 relaxation of a slab in our DFT code (160 atoms): 178 s on 16 vCPUs (Intel Xeon).", "HSE06 band edges of SiO₂, at listed points and over the zone, in our DFT code (6 atoms): 9 s on 16 vCPUs (AMD EPYC)."]}